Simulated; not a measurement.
{"formula": "Ca2Mn7P4", "space_group": "Pmn2_1", "property": "plasma frequency and Fermi velocity", "method": {"name": "r²SCAN", "program": "The DFT code and BoltzTraP2 26.3.1", "known_error": "In our tests on 28 metals, its plasma frequencies missed the measured ones by 13% in the median and were mostly too high, most of all in the magnets Fe and FeSn, at 1.7 and 2.6 times the measured."}, "notes": ["BoltzTraP2 interpolated the bands from 378 irreducible k-points. The sums over the Fermi surface are at 300 K, without spin–orbit coupling. The plasma frequency is Drude's, unscreened. All electrons are taken to have one mean free path λ, which isn't calculated. Correlations that make electrons heavier are left out.", "These are the figures of the magnetic order that is given, and can change much with that order.", "The remaining notes are on the crystal's structure and ground state.", "A non-collinear magnetic order, of which none was calculated, may be lower.", "r²SCAN can give a metal moments that are too large, or that the real one lacks, and can choose the wrong order.", "r²SCAN's large moments on Mn made several metals' volumes over 5% too large in our tests."], "structure": {"cell": {"a": 3.81, "b": 9.851, "c": 10.999}, "sites": [["Ca", "2a", 0, 0.0681, 0], ["Ca", "2a", 0, 0.4341, 0.2145], ["Mn", "2a", 0, 0.0959, 0.6824], ["Mn", "2a", 0, 0.1842, 0.4323], ["Mn", "2a", 0, 0.4036, 0.9213], ["Mn", "2a", 0, 0.4358, 0.5124], ["Mn", "2a", 0, 0.7476, 0.0919], ["Mn", "2a", 0, 0.7621, 0.321], ["Mn", "2a", 0, 0.8326, 0.7394], ["P", "2a", 0, 0.0099, 0.2865], ["P", "2a", 0, 0.3394, 0.7129], ["P", "2a", 0, 0.6525, 0.8946], ["P", "2a", 0, 0.6898, 0.5347]], "relaxed_in": "r²SCAN", "starting_structure": "a guess, made by putting other elements into another crystal's structure, and relaxing or resizing it with learned potentials"}, "values": {"plasma_frequency_eV": 1.22, "rms_fermi_velocity_1e5_m_per_s": 1.1, "resistivity_times_mean_free_path_1e-16_ohm_m2": 41.0, "lowest_plasma_frequency_eV": 0.87, "highest_plasma_frequency_eV": 1.63, "resistivity_times_mean_free_path_along_best_axis_1e-16_ohm_m2": 25.9, "resistivity_times_mean_free_path_along_worst_axis_1e-16_ohm_m2": 66.8}, "ground_state": {"method": "r²SCAN", "program": "dft", "energy_above_hull_meV_per_atom": 94, "magnetic_order": "antiferromagnetic"}, "notes_on_the_results": {"notes": ["The plasma frequency is 1.63 eV along a, 1.03 along b and 0.87 along c, with a root mean square of 1.22. On their own k-mesh, these sums have 0.75 states per eV and atom at the Fermi level.", "The resistivity times λ is 25.9 × 10⁻¹⁶ Ω m² along a, 50.8 along b and 66.8 along c, with a harmonic mean of 41.0."]}, "run_times": {"this_property": ["r²SCAN single point with band energies, 6 runs (26 atoms, 240 k-points, spin-polarised): from 2.5 min (bands at 147 k-points) to 5.7 min (bands at 320 k-points) on 16 vCPUs (Intel Xeon), summing to 25 min.", "BoltzTraP2, band interpolation and Boltzmann transport, 3 runs (26 atoms): from 4 s (20 bands, 64 irreducible k-points) to 7 s (22 bands, 378 irreducible k-points) on 4 vCPUs (Intel Xeon), summing to 15 s.", "Together these used 6.8 vCPU-hours."]}}